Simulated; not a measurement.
{"subject": "Segregation of Zn to the Σ13 (510)[001] symmetric tilt boundary of Mo (bcc)", "series": ["Guests at the Σ13 (510)[001] symmetric tilt boundary of Mo (bcc), in which the guest changes", "Zn at the grain boundaries of Mo (bcc), in which the boundary changes", "Zn at the Σ13 (510)[001] symmetric tilt boundary of bcc metals, in which the host changes"], "method": "Plane-wave PAW r²SCAN, at a cutoff of 450 eV, with no spin–orbit coupling, zero-point energy or entropy. The periodic cell has 126 sites and one guest for every 0.76 nm² of the boundary, 9.3 Å from its images. Its size is fixed, and its second boundary, whose atoms are held, is 13.2 Å away. The learned potential PET-MAD proposed forms at the boundary from 22 starts. r²SCAN relaxed 6 of those forms, mostly the likeliest to be lowest. The perfect crystal, in a cell of 128 sites, was searched likewise. The starts had the guest both on sites and in holes, and an atom that it replaces goes to the perfect crystal. A guest beside a vacancy wasn't tried, and a large one may lie lower there. Relaxations ran to 0.015 eV/Å, looser than the program's default, on 6 k-points with a Gaussian smearing of 0.25 eV. Each energy is a single point on 30 k-points, at a smearing of 0.15 eV, with a search for lower electronic states, extrapolated to no smearing. In those the program solves a few k-points and interpolates to the rest, which isn't its default, and the search's trials take a coarser mesh. The other cells' meshes are about as dense. The other methods are such single points on r²SCAN's lowest structures, scaled to their own volume of Mo: PBEsol (300 eV, lengths × 0.9932) and RPBE (300 eV, lengths × 1.008). Neighbours are an element's atoms up to 1.25 times as far as its nearest. A segregation energy is a form's energy less that of the guest's lowest form in the perfect crystal, so a negative one means that the boundary binds it. Whether the guest would dissolve or precipitate isn't tested.", "known_errors": "In our tests on 14 cases in metals, twice the area moved the lowest segregation energy by 0.04 eV on average (6% of the mean size, and at most 0.20 eV), and the change in the work of separation by 0.05 eV on average (5% of the mean size, and at most 0.39 eV). Harder searches on other potentials found a form over 0.05 eV lower, in the bulk or at the boundary, in none of 40 random cases, and on the faces in 1 of 40.", "lab_check": "This sort missed its lab check, of segregation energies in metals. Differences between guests' enthalpies in one metal were off by 0.43 eV, or 139% of their measured size. The median of three of our higher-energy boundaries stood for a polycrystal. Ours is the lowest site's energy at 0 K, while a measurement is made hot, and averages over many sites.", "clean_boundary": {"method": "r²SCAN", "crystal": "bcc", "sigma": 13, "disorientation_deg": 22.62, "energy_J_m2": 1.951, "excess_volume_A": 0.21, "work_of_separation_J_m2": 4.9, "roomiest_hole_radius_A": 2.31, "roomiest_hole_radius_in_the_bulk_A": 1.76, "repeat_in_coincidence_cells": 1, "found_by": "A search of 3,068 trials on interatomic potentials, ranked by the learned PET-MAD, varied the grains' slide, the boundary's number of atoms and its repeat, at the crystal's composition. r²SCAN relaxed the lowest candidates, and this is the lowest of those that ended soundly, or the simplest that ties with it."}, "in_the_perfect_crystal": [{"form": "in place of Mo", "r²SCAN": {"site_without_the_guest": {"neighbours": "14 Mo at a mean 2.91 Å", "Voronoi_volume_A3": 15.6}, "guest_to_neighbours_A": {"Mo": [2.76, 2.76, 2.76, 2.76, 2.76, 2.76, 2.76, 2.76, 3.11, 3.11, 3.11, 3.11, 3.11, 3.11]}, "guest_Voronoi_volume_A3": 15.9, "largest_move_of_the_host_A": 0.04, "guest_Bader_charge_e": -0.15}}], "at_the_boundary": [{"form": "in place of Mo, 1.3 Å from the plane", "such_places_per_nm2": 7.9, "r²SCAN": {"site_without_the_guest": {"neighbours": "10 Mo at a mean 2.78 Å", "Voronoi_volume_A3": 16.1}, "guest_to_neighbours_A": {"Mo": [2.55, 2.62, 2.62, 2.63, 2.63, 2.71, 2.72, 2.79, 3.12, 3.12, 3.13]}, "guest_Voronoi_volume_A3": 15.6, "largest_move_of_the_host_A": 0.11, "guest_Bader_charge_e": -0.33, "segregation_energy_eV": -0.65}}, {"form": "in place of Mo, 2.2 Å from the plane", "such_places_per_nm2": 7.9, "r²SCAN": {"site_without_the_guest": {"neighbours": "12 Mo at a mean 2.89 Å", "Voronoi_volume_A3": 16.5}, "guest_to_neighbours_A": {"Mo": [2.67, 2.68, 2.68, 2.68, 2.81, 2.9, 2.91, 2.97, 2.97, 3.11, 3.12, 3.24]}, "guest_Voronoi_volume_A3": 16.8, "largest_move_of_the_host_A": 0.1, "guest_Bader_charge_e": -0.24, "segregation_energy_eV": -0.31}}, {"form": "interstitial, on the plane", "such_places_per_nm2": 3.95, "r²SCAN": {"nearest_site_of_the_clean_cell_A": 2.27, "guest_to_neighbours_A": {"Mo": [2.49, 2.49, 2.51, 2.51, 2.51, 2.51, 2.51, 2.51, 3.07]}, "guest_Voronoi_volume_A3": 13.1, "largest_move_of_the_host_A": 0.23, "guest_Bader_charge_e": -0.64, "segregation_energy_eV": -0.31}}, {"form": "in place of Mo, on the plane (the tightest site)", "such_places_per_nm2": 3.95, "r²SCAN": {"site_without_the_guest": {"neighbours": "13 Mo at a mean 2.84 Å", "Voronoi_volume_A3": 15.0}, "guest_to_neighbours_A": {"Mo": [2.66, 2.66, 2.67, 2.67, 2.71, 2.71, 2.72, 2.73, 2.92, 2.92, 3.1, 3.14, 3.15]}, "guest_Voronoi_volume_A3": 15.0, "largest_move_of_the_host_A": 0.1, "guest_Bader_charge_e": -0.25, "segregation_energy_eV": -0.3}}, {"form": "in place of Mo, on the plane (the roomiest site)", "such_places_per_nm2": 3.95, "r²SCAN": {"site_without_the_guest": {"neighbours": "15 Mo at a mean 3.09 Å", "Voronoi_volume_A3": 18.9}, "guest_to_neighbours_A": {"Mo": [2.95, 2.95, 2.95, 2.96, 2.96, 2.96, 2.96, 2.96, 3.1, 3.11, 3.19, 3.21, 3.21, 3.55, 3.55]}, "guest_Voronoi_volume_A3": 19.3, "largest_move_of_the_host_A": 0.06, "guest_Bader_charge_e": -0.06, "segregation_energy_eV": -0.27}}, {"form": "in place of Mo, 3.0 Å from the plane", "such_places_per_nm2": 7.9, "r²SCAN": {"site_without_the_guest": {"neighbours": "14 Mo at a mean 2.90 Å", "Voronoi_volume_A3": 15.4}, "guest_to_neighbours_A": {"Mo": [2.67, 2.67, 2.71, 2.71, 2.76, 2.76, 2.82, 2.82, 2.9, 2.97, 3.05, 3.14, 3.14]}, "guest_Voronoi_volume_A3": 15.5, "largest_move_of_the_host_A": 0.09, "guest_Bader_charge_e": -0.19, "segregation_energy_eV": -0.08}}], "lowest_form": {"segregation_energy_eV": {"r²SCAN": -0.65, "PBEsol": -0.57, "RPBE": -0.52}, "agreement": "The methods agree on the sign. In r²SCAN, PBEsol and RPBE the boundary binds the guest. They span 0.13 eV, or 20% of the largest."}, "cohesion": {"method": "The cell is parted at the weakest cut that was found for the clean boundary (others may be as weak) by 13 Å of vacuum, with a dipole correction, and relaxed. The change in the work of separation is the guest's energy on the faces less that in its lowest form at the boundary (Rice and Wang's measure), so a positive one strengthens it and a negative one embrittles it. This is ideal brittle parting, with no plasticity, and it matters only as far as the guest gathers there. r²SCAN relaxed 3 of the potential's forms on the faces.", "lab_check": "This sort passed its lab check, of the sign of a guest's effect on cohesion in metals. Most of those measurements are loose, and the size of the change is unchecked.", "with_the_guest_in_its_lowest_form_on_or_just_under_either_face": {"form": "in place of Mo, 0.5 Å beneath the outermost plane of a face, though open to the vacuum", "r²SCAN": {"site_without_the_guest": {"neighbours": "9 Mo at a mean 2.90 Å"}, "guest_to_neighbours_A": {"Mo": [2.7, 2.7, 2.73, 2.73, 3.08, 3.08, 3.12, 3.12, 3.14]}, "largest_move_of_the_host_A": 0.12, "guest_Bader_charge_e": -0.2, "change_in_work_function_eV": -0.01, "segregation_energy_eV": -1.89}, "change_in_work_of_separation_eV_per_guest": {"r²SCAN": -1.25, "PBEsol": -1.23, "RPBE": -1.27}, "at_this_coverage": {"r²SCAN": {"J_m2": -0.26, "percent_of_the_clean_work": -5.4}}, "agreement": "The methods agree on the sign. In r²SCAN, PBEsol and RPBE it lowers the work of separation of the boundary. They span 0.04 eV, or 3% of the largest."}, "with_the_guest_left_where_that_cut_finds_it": {"form": "in place of Mo, in the outermost plane of a face", "r²SCAN": {"site_without_the_guest": {"neighbours": "5 Mo at a mean 2.65 Å"}, "guest_to_neighbours_A": {"Mo": [2.69, 2.69, 2.72, 2.72, 3.04, 3.09, 3.1, 3.11]}, "largest_move_of_the_host_A": 0.09, "guest_Bader_charge_e": -0.24, "change_in_work_function_eV": 0.04, "segregation_energy_eV": -1.77}, "change_in_work_of_separation_eV_per_guest": {"r²SCAN": -1.12, "PBEsol": -1.16, "RPBE": -1.19}, "at_this_coverage": {"r²SCAN": {"J_m2": -0.24, "percent_of_the_clean_work": -4.8}}, "agreement": "The methods agree on the sign. In r²SCAN, PBEsol and RPBE it lowers the work of this parting, which isn't the easiest. They span 0.07 eV, or 6% of the largest."}}, "structure": {"about": "The lowest form at the boundary, relaxed in r²SCAN, in Å, from the guest outwards. The boundary is normal to z.", "cell": [[4.726, 8.033, 0.0], [-4.726, 8.033, 0.0], [0.0, 0.0, 26.383]], "atoms": "Zn 0.00 0.00 0.00; Mo 0.00 -0.14 2.55; Mo 1.60 1.29 -1.63; Mo -1.61 1.29 -1.63; Mo 1.57 -1.95 -0.83; Mo -1.57 -1.95 -0.82; Mo -1.57 1.76 1.35; Mo 1.57 1.76 1.35; Mo 0.00 -0.63 -2.72; Mo 0.00 3.11 -0.26; Mo 3.11 -0.10 0.10; Mo -3.13 -0.10 0.11; Mo 0.00 -3.19 1.35; Mo -3.16 -0.10 2.63; Mo 3.17 -0.10 2.63; Mo 0.00 2.49 -3.38; Mo 0.00 -3.70 -2.07; Mo 3.15 -0.63 -2.79; Mo -3.15 -0.63 -2.79; Mo 0.00 3.09 2.95; Mo -1.57 -1.95 3.54; Mo 1.58 -1.95 3.54; Mo -1.55 1.19 4.31; Mo 1.56 1.19 4.31; Mo 1.57 0.62 -4.62; Mo -1.57 0.62 -4.62; Mo 1.57 -2.47 -3.96; Mo -1.58 -2.47 -3.96; Mo 1.57 4.35 -2.08; Mo -1.58 4.35 -2.08; Mo -1.57 -4.92 -0.24; Mo 1.57 -4.92 -0.24; Mo 3.16 2.49 -3.38; Mo -3.16 2.49 -3.38; Mo -1.57 4.91 1.38; Mo 1.57 4.91 1.37; Mo 0.00 -0.67 5.51; Mo 0.00 -1.23 -5.81; Mo -1.56 -4.93 2.96; Mo 1.57 -4.93 2.96; Mo 0.00 -3.73 4.81; Mo -0.01 6.11 -0.81; Mo -3.15 -0.67 5.52; Mo 3.15 -0.67 5.52; Mo 0.00 -6.30 1.36; Mo 0.00 2.45 6.09; Mo 1.57 3.71 -5.22; Mo -1.58 3.71 -5.22; Mo -1.57 4.29 4.81; Mo 1.58 4.29 4.81; Mo 3.15 -1.24 -5.83; Mo -3.15 -1.24 -5.83; Mo 0.00 1.86 -6.50; Mo 0.00 -4.32 -5.23; Mo 0.00 5.57 -3.95; Mo 0.00 -6.80 -1.60; Mo 0.00 6.07 3.55; Mo -3.15 2.46 6.10; Mo 3.15 2.46 6.10; Mo -1.57 -2.50 6.68; Mo 1.58 -2.50 6.68; Mo -3.15 1.86 -6.49; Mo 3.15 1.86 -6.49; Mo 1.58 0.60 7.34; Mo -1.57 0.60 7.34; Mo -1.58 0.02 -7.65; Mo 1.57 0.02 -7.65; Mo 1.57 -3.10 -7.08; Mo -1.57 -3.10 -7.08; Mo 0.00 -6.81 4.34; Mo 0.00 4.93 -7.08; Mo 0.00 -1.26 8.56; Mo 0.00 5.53 6.69; Mo 0.00 -7.41 -4.62; Mo -1.57 3.68 7.95; Mo 1.58 3.68 7.95; Mo 0.00 -1.87 -8.84; Mo 1.58 3.08 -8.37; Mo -1.58 3.08 -8.37; Mo 0.00 -4.35 7.95; Mo -3.15 -1.26 8.56; Mo 3.15 -1.26 8.56; Mo 0.00 1.84 9.22; Mo 3.15 -1.87 -8.85; Mo -3.15 -1.87 -8.85; Mo 0.00 1.30 -9.63; Mo 0.00 -4.95 -8.37; Mo -3.15 1.84 9.22; Mo 3.15 1.84 9.22; Mo -3.15 1.30 -9.62; Mo 3.15 1.30 -9.63; Mo 1.58 -3.12 9.81; Mo -1.57 -3.12 9.81; Mo 0.00 -7.44 7.35; Mo 1.58 0.00 10.38; Mo -1.58 0.00 10.38; Mo 1.57 -0.56 -10.56; Mo -1.58 -0.55 -10.56; Mo 0.00 4.91 9.81; Mo 1.57 -3.76 -10.22; Mo -1.58 -3.76 -10.22; Mo 0.00 -8.01 -7.65; Mo 0.00 4.28 -10.22; Mo 1.58 3.07 11.10; Mo -1.58 3.07 11.10; Mo 0.00 -1.88 11.58; Mo 0.00 -2.40 -11.83; Mo -3.15 -1.88 11.58; Mo 3.15 -1.88 11.58; Mo 0.00 -4.96 11.10; Mo 1.57 2.49 -11.83; Mo -1.58 2.49 -11.83; Mo 0.00 1.29 12.36; Mo 3.15 -2.40 -11.83; Mo -3.15 -2.40 -11.83; Mo 3.15 1.29 12.36; Mo -3.15 1.29 12.36; Mo 0.00 7.48 -10.56; Mo 0.00 -5.54 -11.83; Mo 0.00 -8.03 10.38; Mo 1.57 -0.56 -13.10; Mo -1.58 -0.55 -13.10; Mo 1.57 -3.76 12.95; Mo -1.58 -3.76 12.95; Mo 0.00 4.28 12.95; Mo 0.00 7.48 -13.10"}, "run_times": ["relaxations with the learned potential PET-MAD, which propose the guest's sites, 3 runs (126 to 128 atoms): 49 to 103 s each on 16 vCPUs (AMD EPYC, Intel Xeon).", "r²SCAN relaxation, 12 runs (126 to 129 atoms): 177 to 1,342 s each on 8 vCPUs (AMD EPYC, Intel Xeon).", "r²SCAN single point, with a search for lower electronic states, in the DFT code (128 atoms): 340 s on 16 vCPUs (AMD EPYC).", "r²SCAN single point, with a search for lower electronic states, in the DFT code, 3 runs (126 to 128 atoms): 38 to 65 s each on one H200.", "PBEsol stresses of the perfect crystal, for its lattice, in the DFT code (1 atoms): 5 s on 16 vCPUs (AMD EPYC).", "PBEsol single point, with a search for lower electronic states, in the DFT code, 3 runs (126 to 128 atoms): 19 to 23 s each on one H200.", "PBEsol single point, with a search for lower electronic states, in the DFT code (128 atoms): 144 s on 16 vCPUs (AMD EPYC).", "RPBE stresses of the perfect crystal, for its lattice, in the DFT code (1 atoms): 4 s on 16 vCPUs (AMD EPYC).", "RPBE single point, with a search for lower electronic states, in the DFT code, 3 runs (126 to 128 atoms): 20 to 25 s each on one H200.", "RPBE single point, with a search for lower electronic states, in the DFT code (128 atoms): 100 s on 16 vCPUs (AMD EPYC).", "r²SCAN single point, with a search for lower electronic states, in the DFT code, 8 runs (126 to 127 atoms): 41 to 76 s each on one H100.", "PBEsol single point, with a search for lower electronic states, in the DFT code, 3 runs (126 atoms): 21 to 39 s each on one H100.", "RPBE single point, with a search for lower electronic states, in the DFT code, 3 runs (126 atoms): 30 to 38 s each on one H100.", "r²SCAN relaxation (126 atoms): 16 s on one H200.", "r²SCAN relaxation, 4 runs (126 to 127 atoms): 17 to 34 s each on one H100."]}